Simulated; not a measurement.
{"material": "C2/m NbTe₂(10-1) on P-43m Cu₃VS₄(100)", "family": "metals on semiconductors and insulators", "design": {"substrate": "Cu3VS4", "film": "NbTe2", "fit": 1}, "method": "One abrupt interface between two stoichiometric slabs in vacuum, at 0 K, with the film strained to the substrate. Indices are on the axes of each space group's standard setting. Each crystal was relaxed beforehand in r²SCAN+rVV10 in VASP. The learned potential PET-MAD ranked its faces and endings, and with D3 chose the arrangement, and but for magnetic metals and some other magnets set the film's thinning and inner displacements and each slab's far face, which DFT holds as they are. r²SCAN+rVV10 in our DFT code (PAW, 480 eV, dipole correction) relaxed up to 6 Å on each side of the interface, and the same atoms of each slab alone, for up to three pairs of endings. The values are those of the pair with the highest work of separation less the cost of its two cuts, which is the potential's less what the bare slabs gain in DFT. That pair's bare substrate is then looked up in a table, made once beforehand, of the slabs that this library's calculations relaxed for the same cut of that face. The lowest in the same cell and on the same k-mesh is taken, unless one on another mesh, or in a smaller cell that tiles this one, is clearly lower. Any with more paired anions is passed over. The table's slab is run as it stands, in this cell and on this k-mesh, and here it's 0.25 J/m² lower than the search's own. So the work of separation, the substrate's bare levels and the dipole are that slab's. The bare film is the search's own, and may not be its lowest. The film is then joined to that slab again, as it is wherever under 0.5 J/m² of work is left. On that build the new cell ends 0.17 J/m² above the first, so the first is reported, with none of its values from that build. The field that carries the joined cell's band edges to the interface is still fitted with the search's own slab. Band edges are those of the unstrained bulk crystals in HSE06, plus any spin–orbit shift, lined up by the atoms' potentials in each slab's middle, and followed to the interface along any field there. The spin–orbit shifts of Cu₃VS₄ are from r²SCAN in VASP.", "check_against_measurements": {"summary": "The barriers were compared with published measurements on 249 pairs, whatever face was measured and with a pair's two barriers related by its measured gap, and were 0.45 eV off for electrons and 0.53 for holes (root mean square), with the largest misses on wide gaps. Their differences between two substrates under one metal beat predicting none, though for electrons only narrowly without the gaps of over 5 eV, but those between two metals on one substrate didn't: they were 0.44 eV off against 0.38, though 70% of those measured at 0.2 eV or more had the right sign. The works were compared with those of 62 pairs, mostly from liquid drops on ceramics or glass and then raised by 28% (the median by which the solid metals' calculated surface energies exceed their liquids' measured surface tensions), and were 0.76 J/m² too high on average, most of all on nitrides, SiC and diamond, and their differences were worse than predicting none (1.04 against 0.54 J/m²). The dipole is unchecked. Where two metals' barriers were calculated to differ by 0.65 eV or more, the measured difference was typically a third of that, so a ranking of metals is the calculation's, and may not hold in real contacts. The 25 electron barriers that were calculated at 0.6 eV or less, with 1.5 eV or more for holes, were 0.5 eV too low on average. About a fifth of the library was added after this comparison: most of its magnets, ordered alloys and semimetals, every crystal of over 24 atoms, and those with Pr, Nd or a noble gas. Eleven electron barriers with those metals, seven of them Cr's, were then 0.77 eV off, or 0.43 without Cr on BN, which was 2.2 eV too low. Three more were stopped unfinished.", "properties": {"electron barrier": {"bar": "missed, with an error in a change of substrate of 0.63 eV, against a bar of 0.40 and 1.31 for predicting no change", "least_change_taken_as_resolved": "0.65 eV"}, "hole barrier": {"bar": "missed, with an error in a change of substrate of 0.80 eV, against a bar of 0.40 and 1.71 for predicting no change", "least_change_taken_as_resolved": "0.8 eV"}}, "failed": {"a barrier's change between two metals on one substrate": "an error of 0.44 eV, against a bar of 0.40 and 0.38 for predicting no change", "work of separation": "an error in a change of 1.04 J/m², against a bar of 0.45 and 0.54 for predicting no change"}}, "known_limit": "Against measurements of liquid metals on crystals with a gap, this method's works of separation did worse than predicting no change. They are those of ideal, clean faces, and can be many times the measured ones, above all on diamond, SiC and nitrides.", "warnings": ["Nothing tests how far the two crystals would react in time, or whether this interface could be grown. Other faces, endings or oxygen contents can give very different values."], "caution": "Some of these results are doubtful; see the notes after them.", "substrate": {"formula": "Cu3VS4", "space_group": "P-43m", "lattice_lengths_A": [5.342, 5.342, 5.342], "face": "(100)", "cells_in_the_ending": 2, "outer_planes_before_relaxing": "Cu, S₄ at 1.4 Å, Cu₄V₂ at 2.7 Å", "on_the_relaxed_bare_face": "each element's outermost atom lies at a depth of 0.0 Å for S, 1.2 Å for Cu and 1.3 Å for V", "hse06_gap_eV": 2.0, "r2scan_rvv10_gap_without_spin_orbit_coupling_eV": 1.19, "spin_orbit_coupling_included": true, "bare_ionisation_energy_eV": 6.42, "bare_electron_affinity_eV": 4.42}, "film": {"formula": "NbTe2", "space_group": "C2/m", "lattice_lengths_A": [14.805, 3.678, 9.427], "face": "(10-1)", "cells_in_the_ending": 1, "outer_planes_before_relaxing": "Te, NbTe at 1.4 Å, Te at 2.0 Å, Nb at 2.7 Å", "on_the_relaxed_bare_face": "each element's outermost atom lies at a depth of 0.0 Å for Te and 1.4 Å for Nb", "note": "The lattice lengths are the unstrained crystal's, and the bare levels the strained film's.", "bare_work_function_eV": 5.03}, "fit": "2 cells of NbTe₂(10-1) on 4 of Cu₃VS₄(100), with [010] along [011], in 114.2 Å² and 214 atoms; the film is strained by +4.2% and +2.7% in the plane and −2.7% along its normal", "values": {"electron_barrier_eV": 1.4, "hole_barrier_eV": 0.6, "work_of_separation_J_per_m2": 0.38, "shortest_distance_across_A": 2.47, "interface_dipole_eV": -0.8}, "standard_errors": {}, "definitions": {"electron_barrier_eV": "The substrate's conduction edge less the Fermi level.", "hole_barrier_eV": "The Fermi level less the substrate's valence edge.", "work_of_separation_J_per_m2": "The energy to part the interface into two relaxed slabs, with the film still strained.", "shortest_distance_across_A": "The shortest distance between an atom of the substrate and one of the film.", "interface_dipole_eV": "How far joining raises the film's levels against the substrate's, from where a common vacuum level puts them."}, "search": ["the learned potential PET-MAD, with D3's dispersion, relaxed 32 placings, and has a work of separation of 0.66 J/m² for this one, against its own bare slabs", "Cu₃VS₄(100) is made neutral by a partly filled outer plane, and ends, before relaxing and in 2 cells of its face, in Cu, S₄ at 1.4 Å, Cu₄V₂ at 2.7 Å", "NbTe₂ ends, before relaxing and in one cell of its face, in Te, NbTe at 1.4 Å, Te at 2.0 Å, Nb at 2.7 Å"], "other_endings": [], "bonding": "shortest distance across 2.47 Å (Te–Cu, the film's atom first); contacts within 1.17 times their covalent radii and 0.7 Å of both atoms' shortest: Te–Cu 2.6 per nm² at 2.47–2.65 Å, Nb–Cu 0.9 per nm² at 2.82 Å, Nb–S 0.9 per nm² at 3.11 Å", "structure": {"cell_A": [[5.342, 5.342, 0.0], [-10.684, 10.684, 0.0], [0.0, 0.0, 56.0]], "symbols": "Cu S S S S Cu Cu V Cu Cu V S S S S Cu Cu S S S S Cu Cu V Cu Cu V S S S S Cu Cu S S S S Cu Cu V Cu Cu V S S S S Cu Cu S S S S Cu Cu V Cu Cu V S S S S Cu Cu S S S S Cu Cu V Cu Cu V S S S S Cu Cu S S S S Cu Cu V Cu Cu V S S S S Cu Cu S S S S Cu Cu V Cu Cu V S S S S Cu Cu S S S S Cu Cu V Cu Cu V S S S S Cu Cu S S S S Cu Cu V Cu Cu V S S S S Cu Cu S S S S Cu Cu V Cu Cu V S S S S Cu Te Nb Te Te Nb Te Te Nb Te Te Nb Te Te Nb Te Te Nb Te Te Nb Te Te Nb Te Te Nb Te Te Nb Te Te Nb Te Te Nb Te Te Nb Te Te Nb Te Te Nb Te Te Nb Te Te Nb Te Te Nb Te", "substrate_atoms": 160, "positions_from_the_learned_potential_A": [[-2.68, 8.01, 7.46], [-6.72, 14.65, 8.63], [1.37, 1.37, 8.63], [-1.42, 3.92, 8.6], [1.41, 6.75, 8.6], [0.0, 7.97, 9.89], [2.63, 5.35, 9.89], [-2.67, 8.01, 9.94], [-0.01, 2.7, 9.89], [-2.64, 5.33, 9.89], [2.67, 8.01, 9.84], [1.4, 3.94, 11.19], [-1.41, 6.74, 11.19], [1.4, 9.28, 11.15], [3.94, 6.74, 11.15], [-2.67, 8.02, 12.59], [-2.67, 2.67, 12.55], [3.95, 3.95, 13.97], [1.4, 1.4, 13.97], [-1.4, 3.95, 13.97], [1.4, 6.74, 13.97], [-0.0, 8.01, 15.24], [2.67, 5.34, 15.24], [-2.67, 8.01, 15.24], [0.0, 2.67, 15.24], [-2.67, 5.34, 15.24], [-2.67, 2.67, 15.24], [1.4, 3.95, 16.52], [-1.4, 6.74, 16.52], [-3.95, 3.95, 16.52], [3.95, 6.74, 16.52], [-2.67, 8.01, 17.91], [-2.67, 2.67, 17.91], [3.95, 3.95, 19.31], [1.4, 1.4, 19.31], [-1.4, 3.95, 19.31], [1.4, 6.74, 19.31], [-0.0, 8.01, 20.59], [2.67, 5.34, 20.59], [-2.67, 8.01, 20.59], [0.0, 2.67, 20.59], [-2.67, 5.34, 20.59], [-2.67, 2.67, 20.59], [1.4, 3.95, 21.86], [-1.4, 6.74, 21.86], [-3.95, 3.95, 21.86], [3.95, 6.74, 21.86], [-2.67, 8.01, 23.26], [-2.67, 2.67, 23.26], [3.95, 3.95, 24.65], [1.4, 1.4, 24.65], [-1.4, 3.95, 24.65], [1.4, 6.74, 24.65], [-0.0, 8.01, 25.93], [2.67, 5.34, 25.93], [-2.67, 8.01, 25.93], [0.0, 2.67, 25.93], [-2.67, 5.34, 25.93], [-2.67, 2.67, 25.93], [1.4, 3.95, 27.2], [-1.4, 6.74, 27.2], [-3.95, 3.95, 27.2], [3.95, 6.74, 27.2], [-2.68, 8.03, 28.58], [-2.66, 2.67, 28.57], [-6.72, 14.62, 30.09], [-9.27, 12.07, 30.09], [-1.33, 3.89, 29.93], [1.45, 6.68, 29.93], [0.01, 7.98, 31.07], [2.64, 5.33, 31.34], [-2.66, 8.02, 31.25], [0.02, 2.7, 31.34], [-2.63, 5.35, 31.07], [-2.65, 2.66, 31.18], [1.41, 3.94, 32.63], [-1.36, 6.71, 32.35], [-3.98, 3.99, 32.32], [-1.44, 1.44, 32.6], [-2.76, 2.78, 33.74], [2.66, 2.67, 7.46], [-1.38, 9.3, 8.63], [-3.97, 6.71, 8.63], [-6.76, 9.26, 8.6], [-3.93, 12.09, 8.6], [-5.34, 13.31, 9.89], [-2.71, 10.69, 9.89], [-8.02, 13.35, 9.94], [-5.35, 8.05, 9.89], [-7.98, 10.67, 9.89], [-2.67, 13.35, 9.84], [-3.95, 9.28, 11.19], [-6.75, 12.08, 11.19], [-3.95, 14.62, 11.15], [-1.4, 12.08, 11.15], [2.67, 2.67, 12.59], [-8.01, 8.01, 12.55], [-1.4, 9.29, 13.97], [-3.95, 6.74, 13.97], [-6.74, 9.29, 13.97], [-3.95, 12.08, 13.97], [-5.34, 13.36, 15.24], [-2.67, 10.68, 15.24], [-8.01, 13.36, 15.24], [-5.34, 8.01, 15.24], [-8.01, 10.68, 15.24], [-8.01, 8.01, 15.24], [-3.95, 9.29, 16.52], [-6.74, 12.08, 16.52], [-9.29, 9.29, 16.52], [-1.4, 12.08, 16.52], [-8.01, 13.36, 17.91], [-8.01, 8.01, 17.91], [-1.4, 9.29, 19.31], [-3.95, 6.74, 19.31], [-6.74, 9.29, 19.31], [-3.95, 12.08, 19.31], [-5.34, 13.36, 20.59], [-2.67, 10.68, 20.59], [-8.01, 13.36, 20.59], [-5.34, 8.01, 20.59], [-8.01, 10.68, 20.59], [-8.01, 8.01, 20.59], [-3.95, 9.29, 21.86], [-6.74, 12.08, 21.86], [-9.29, 9.29, 21.86], [-1.4, 12.08, 21.86], [-8.01, 13.36, 23.26], [-8.01, 8.01, 23.26], [-1.4, 9.29, 24.65], [-3.95, 6.74, 24.65], [-6.74, 9.29, 24.65], [-3.95, 12.08, 24.65], [-5.34, 13.36, 25.93], [-2.67, 10.68, 25.93], [-8.01, 13.36, 25.93], [-5.34, 8.01, 25.93], [-8.01, 10.68, 25.93], [-8.01, 8.01, 25.93], [-3.95, 9.29, 27.2], [-6.74, 12.08, 27.2], [-9.29, 9.29, 27.2], [-1.4, 12.08, 27.2], [-8.01, 13.36, 28.65], [-8.02, 8.02, 28.62], [-1.44, 9.33, 29.96], [-3.98, 6.79, 29.96], [-6.77, 9.32, 30.03], [-3.97, 12.12, 30.03], [-5.34, 13.34, 31.4], [-2.72, 10.69, 31.28], [-8.01, 13.36, 31.4], [-5.33, 8.08, 31.28], [-7.98, 10.7, 31.39], [-8.02, 8.03, 31.3], [-3.92, 9.27, 32.59], [-6.77, 12.12, 32.67], [-9.24, 9.25, 32.68], [-6.71, 6.73, 32.52], [-7.93, 7.94, 34.0], [-0.42, 3.18, 48.54], [1.93, 3.5, 47.07], [-1.13, 6.56, 47.21], [-8.67, 11.43, 46.95], [-1.27, 4.03, 45.91], [-4.48, 7.24, 45.25], [1.28, 4.15, 44.61], [-1.69, 7.11, 44.64], [-5.46, 10.87, 44.25], [0.67, 7.43, 43.26], [-5.75, 8.49, 42.88], [-8.78, 11.51, 42.81], [-2.94, 8.37, 42.3], [-6.21, 11.61, 41.56], [1.2, 4.2, 40.83], [-6.33, 9.05, 40.32], [1.38, 1.43, 40.26], [-2.52, 5.25, 39.9], [-6.95, 12.35, 38.86], [-0.14, 5.38, 38.52], [-3.21, 8.58, 38.31], [0.08, 2.63, 37.86], [-2.98, 6.0, 37.21], [-3.81, 11.83, 35.84], [-0.51, 5.88, 35.89], [-3.67, 9.01, 35.71], [-1.18, 9.27, 34.63], [2.25, 5.85, 48.54], [-0.74, 0.83, 47.07], [-3.8, 3.88, 47.21], [-6.0, 14.11, 46.95], [1.4, 6.7, 45.91], [-1.81, 9.91, 45.25], [-1.4, 1.48, 44.61], [-4.36, 4.44, 44.64], [-8.13, 8.2, 44.25], [-2.0, 4.76, 43.26], [-3.08, 11.17, 42.88], [-6.1, 14.18, 42.81], [-5.61, 5.7, 42.3], [-8.88, 8.94, 41.56], [-1.47, 1.53, 40.83], [-3.65, 11.73, 40.32], [3.96, 4.02, 40.26], [0.22, 7.81, 39.82], [-9.67, 9.73, 38.91], [-2.64, 2.85, 38.58], [-5.73, 5.75, 38.3], [2.69, 5.37, 37.95], [-0.65, 8.33, 37.21], [-6.47, 9.2, 35.83], [-3.34, 3.35, 36.08], [-6.38, 6.43, 35.85], [-3.9, 6.53, 34.62]], "relaxed_positions_A": [[-2.68, 8.01, 7.46], [-6.72, 14.65, 8.63], [1.37, 1.37, 8.63], [-1.42, 3.92, 8.6], [1.41, 6.75, 8.6], [0.0, 7.97, 9.89], [2.63, 5.35, 9.89], [-2.67, 8.01, 9.94], [-0.01, 2.7, 9.89], [-2.64, 5.33, 9.89], [2.67, 8.01, 9.84], [1.4, 3.94, 11.19], [-1.41, 6.74, 11.19], [1.4, 9.28, 11.15], [3.94, 6.74, 11.15], [-2.67, 8.02, 12.59], [-2.67, 2.67, 12.55], [3.95, 3.95, 13.97], [1.4, 1.4, 13.97], [-1.4, 3.95, 13.97], [1.4, 6.74, 13.97], [0.0, 8.01, 15.24], [2.67, 5.34, 15.24], [-2.67, 8.01, 15.24], [0.0, 2.67, 15.24], [-2.67, 5.34, 15.24], [-2.67, 2.67, 15.24], [1.4, 3.95, 16.52], [-1.4, 6.74, 16.52], [-3.95, 3.95, 16.52], [3.95, 6.74, 16.52], [-2.67, 8.01, 17.91], [-2.67, 2.67, 17.91], [3.95, 3.95, 19.31], [1.4, 1.4, 19.31], [-1.4, 3.95, 19.31], [1.4, 6.74, 19.31], [0.0, 8.01, 20.59], [2.67, 5.34, 20.59], [-2.67, 8.01, 20.59], [0.0, 2.67, 20.59], [-2.67, 5.34, 20.59], [-2.67, 2.67, 20.59], [1.4, 3.95, 21.86], [-1.4, 6.74, 21.86], [-3.95, 3.95, 21.86], [3.95, 6.74, 21.86], [-2.67, 8.01, 23.26], [-2.67, 2.67, 23.26], [3.95, 3.95, 24.65], [1.4, 1.4, 24.65], [-1.4, 3.95, 24.65], [1.4, 6.74, 24.65], [0.0, 8.01, 25.93], [2.67, 5.34, 25.93], [-2.67, 8.01, 25.93], [0.0, 2.67, 25.93], [-2.67, 5.34, 25.93], [-2.67, 2.67, 25.93], [1.4, 3.95, 27.2], [-1.4, 6.74, 27.2], [-3.95, 3.95, 27.2], [3.95, 6.74, 27.2], [-2.68, 8.03, 28.57], [-2.66, 2.66, 28.56], [-6.72, 14.61, 30.08], [-9.27, 12.07, 30.08], [-1.33, 3.89, 29.91], [1.45, 6.67, 29.92], [0.0, 7.97, 31.05], [2.64, 5.33, 31.33], [-2.67, 8.02, 31.22], [0.02, 2.7, 31.33], [-2.62, 5.35, 31.05], [-2.65, 2.66, 31.17], [1.41, 3.94, 32.61], [-1.35, 6.7, 32.33], [-3.98, 3.99, 32.3], [-1.45, 1.46, 32.6], [-2.78, 2.79, 33.75], [2.66, 2.67, 7.46], [-1.38, 9.3, 8.63], [-3.97, 6.71, 8.63], [-6.76, 9.26, 8.6], [-3.93, 12.09, 8.6], [-5.34, 13.31, 9.89], [-2.71, 10.69, 9.89], [-8.02, 13.35, 9.94], [-5.35, 8.05, 9.89], [-7.98, 10.67, 9.89], [-2.67, 13.35, 9.84], [-3.95, 9.28, 11.19], [-6.75, 12.08, 11.19], [-3.95, 14.62, 11.15], [-1.4, 12.08, 11.15], [2.67, 2.67, 12.59], [-8.01, 8.01, 12.55], [-1.4, 9.29, 13.97], [-3.95, 6.74, 13.97], [-6.74, 9.29, 13.97], [-3.95, 12.08, 13.97], [-5.34, 13.36, 15.24], [-2.67, 10.68, 15.24], [-8.01, 13.36, 15.24], [-5.34, 8.01, 15.24], [-8.01, 10.68, 15.24], [-8.01, 8.01, 15.24], [-3.95, 9.29, 16.52], [-6.74, 12.08, 16.52], [-9.29, 9.29, 16.52], [-1.4, 12.08, 16.52], [-8.01, 13.36, 17.91], [-8.01, 8.01, 17.91], [-1.4, 9.29, 19.31], [-3.95, 6.74, 19.31], [-6.74, 9.29, 19.31], [-3.95, 12.08, 19.31], [-5.34, 13.36, 20.59], [-2.67, 10.68, 20.59], [-8.01, 13.36, 20.59], [-5.34, 8.01, 20.59], [-8.01, 10.68, 20.59], [-8.01, 8.01, 20.59], [-3.95, 9.29, 21.86], [-6.74, 12.08, 21.86], [-9.29, 9.29, 21.86], [-1.4, 12.08, 21.86], [-8.01, 13.36, 23.26], [-8.01, 8.01, 23.26], [-1.4, 9.29, 24.65], [-3.95, 6.74, 24.65], [-6.74, 9.29, 24.65], [-3.95, 12.08, 24.65], [-5.34, 13.36, 25.93], [-2.67, 10.68, 25.93], [-8.01, 13.36, 25.93], [-5.34, 8.01, 25.93], [-8.01, 10.68, 25.93], [-8.01, 8.01, 25.93], [-3.95, 9.29, 27.2], [-6.74, 12.08, 27.2], [-9.29, 9.29, 27.2], [-1.4, 12.08, 27.2], [-8.01, 13.35, 28.64], [-8.02, 8.02, 28.61], [-1.44, 9.33, 29.94], [-3.98, 6.78, 29.94], [-6.77, 9.31, 30.03], [-3.96, 12.11, 30.03], [-5.34, 13.33, 31.39], [-2.7, 10.68, 31.28], [-8.01, 13.35, 31.39], [-5.34, 8.05, 31.28], [-7.98, 10.69, 31.39], [-8.02, 8.02, 31.3], [-3.93, 9.28, 32.57], [-6.76, 12.11, 32.66], [-9.23, 9.23, 32.67], [-6.71, 6.72, 32.53], [-7.93, 7.94, 34.02], [-0.45, 3.16, 48.56], [1.9, 3.49, 47.1], [-1.16, 6.54, 47.23], [-8.71, 11.42, 46.97], [-1.3, 4.01, 45.94], [-4.51, 7.22, 45.27], [1.24, 4.14, 44.64], [-1.72, 7.1, 44.67], [-5.49, 10.86, 44.27], [0.64, 7.42, 43.29], [-5.79, 8.48, 42.9], [-8.81, 11.5, 42.83], [-2.97, 8.36, 42.33], [-6.24, 11.6, 41.59], [1.17, 4.19, 40.86], [-6.38, 9.07, 40.33], [1.32, 1.38, 40.26], [-2.54, 5.25, 39.86], [-7.01, 12.36, 38.87], [-0.09, 5.45, 38.53], [-3.29, 8.64, 38.3], [0.02, 2.67, 37.92], [-2.88, 6.1, 37.19], [-3.83, 11.84, 35.86], [-0.47, 5.82, 35.85], [-3.67, 9.02, 35.66], [-1.16, 9.2, 34.6], [2.22, 5.83, 48.56], [-0.77, 0.81, 47.1], [-3.83, 3.87, 47.23], [-6.04, 14.09, 46.97], [1.37, 6.69, 45.94], [-1.84, 9.9, 45.27], [-1.43, 1.47, 44.64], [-4.39, 4.43, 44.67], [-8.16, 8.19, 44.27], [-2.03, 4.74, 43.29], [-3.11, 11.15, 42.9], [-6.14, 14.17, 42.83], [-5.65, 5.68, 42.33], [-8.91, 8.93, 41.59], [-1.5, 1.52, 40.86], [-3.7, 11.74, 40.33], [3.98, 4.04, 40.26], [0.11, 7.9, 39.86], [-9.68, 9.7, 38.87], [-2.76, 2.77, 38.61], [-5.75, 5.76, 38.23], [2.69, 5.34, 37.93], [-0.74, 8.24, 37.19], [-6.48, 9.18, 35.86], [-3.34, 3.35, 36.1], [-6.37, 6.37, 35.77], [-3.85, 6.51, 34.6]], "largest_force_eV_per_A": 0.067}, "notes_on_the_results": {"warnings": ["Cu₃VS₄'s bare levels, and so the dipole, are those of its partly filled plane, and may be far from a real surface's. So may the line-up, where the crystals hardly bond.", "Alone, the slab of Cu₃VS₄ has rearranged, moving an atom of Cu by 3.8 Å. Its bare levels are that slab's, and the work is measured against it.", "The comparison with measurements had each search's own bare slabs and joined cell, so it doesn't test a work that is found this way."]}, "run_times": ["structure search with the learned potential PET-MAD and D3 (214 atoms): 301 s on 16 vCPUs (AMD EPYC).", "r²SCAN+rVV10 potentials and edges of a bulk crystal in our DFT code (8 atoms): 8 s on 16 vCPUs (AMD EPYC).", "HSE06 band edges of a bulk crystal in our DFT code (8 atoms): 13 s on 16 vCPUs (AMD EPYC).", "r²SCAN+rVV10 relaxation of a slab in our DFT code, 3 runs (54 to 214 atoms): 158 to 1,408 s each on 16 vCPUs (AMD EPYC, Intel Xeon).", "r²SCAN+rVV10 single point of a slab in our DFT code (214 atoms): 266 s on 60 vCPUs (AMD EPYC).", "r²SCAN+rVV10 single point of a slab in our DFT code, 2 runs (54 to 160 atoms): 65 to 301 s each on 16 vCPUs (Intel Xeon).", "r²SCAN+rVV10 single point of the table's slab in our DFT code (160 atoms): 359 s on 16 vCPUs (Intel Xeon).", "r²SCAN+rVV10 single point of a slab in our DFT code, 2 runs (214 atoms): 144 to 251 s each on 32 vCPUs (AMD EPYC).", "r²SCAN+rVV10 single point of a slab in our DFT code (160 atoms): 100 s on 16 vCPUs (AMD EPYC).", "r²SCAN+rVV10 single point of a slab in our DFT code (54 atoms): 78 s on 8 vCPUs (AMD EPYC).", "potentials and band edges of a bulk crystal in our DFT code, in r²SCAN+rVV10 (8 atoms): 8 s on 16 vCPUs (Intel Xeon).", "search of a film's placings with the learned potential PET-MAD and D3 (214 atoms): 128 s on 16 vCPUs (AMD EPYC).", "r²SCAN+rVV10 relaxation of a slab in our DFT code (214 atoms): 409 s on 32 vCPUs (Intel Xeon).", "HSE06 band edges of Cu₃VS₄, at listed points and over the zone, in our DFT code (8 atoms): 15 s on 16 vCPUs (Intel Xeon)."]}